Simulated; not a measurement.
{"reaction": "Ir(C2H4)Cp + HBr → IrH(C2H4)CpBr", "what": "Oxidative addition in the gas: the metal inserts into the Br–H bond of HBr.", "abbreviations": {"Cp": "cyclopentadienyl, C5H5"}, "about": "One reaction of two uncharged molecules in the gas. The first is a precursor for atomic layer or chemical vapour deposition, a fragment of one or the product of its earlier exchanges, and the other a co-reactant, etchant, by-product or radical that it may meet. Such reactions run where doses overlap, and are only analogues of those on a surface. The reaction was listed by rule, so the same pair may react faster in another way, and its molecules may never have been made. Each is taken as a monomer, though some, such as BH3 and many of Al's, dimerise. Formulas show which atoms are joined, and no multiple bonds.", "method": {"program": "PySCF 2.15.1, in Gaussian basis sets with density fitting. Elements beyond Kr have scalar-relativistic core potentials, and lighter ones no relativity.", "search": "The learned potential OrbMol-v2 searched each molecule's shapes, conformers and spins. It sought the path from random guesses with the bonds half made, and by drawing the free molecules together, and followed each saddle down on both sides. Isomers of one complex are taken to interconvert freely.", "structures": "The lowest few forms of each molecule and the lowest path's saddles were relaxed in ωB97X-D3(BJ), in def2-TZVP with def2-SVP on C and H. So were that path's intermediates, and the reactants' complex and the deepest one where the potential binds them by over 34 kJ/mol, in one whole spin. That functional also gave the harmonic vibrations (by finite differences), the dipoles, the Mayer bond orders and the Hirshfeld charges, whose free atoms are spherical, spin-restricted Hartree–Fock ones.", "energies": "Single points on those structures in def2-TZVPD, with no counterpoise correction. ωB97M-V is the main method, and each molecule has the spin that is lowest in it. Open shells are unrestricted, and so is a singlet saddle, pair's complex or molecule with a partly filled d shell, where ωB97X-D3(BJ) finds that lower. Those states were tested for stability only in that functional, from which the others start. The d⁰ molecules of Cr, Ru and Os were tested too, unless a doubt says otherwise, but are taken as open shells only where all four functionals prefer that by 8 kJ/mol or more, since exact exchange favours it. Other singlet molecules are restricted and untested. r²SCAN has no exact exchange, and usually puts barriers too low. Spin–orbit coupling is left out, but for the levels of free O, OH and halogen atoms, which are from separate first-order PBE0 runs in our DFT code.", "CCSD(T)": "On restricted Hartree–Fock orbitals with a frozen core, in def2-TZVPP, plus MP2's change on going to def2-QZVPP. It isn't extrapolated to a complete basis. Transition metals' outer s and p shells, and the d shells of Ga to Br and In to I, are correlated in these valence bases with no counterpoise correction, which overbinds their saddles and complexes (by up to 26 kJ/mol, or 39%, in a few tests in MP2).", "thermal_terms": "Ideal gases at 1 bar, of rigid rotors with unscaled harmonic vibrations, each in one conformer. The entropy of modes under about 100 cm⁻¹ is damped by Grimme's formula. All the methods share these terms.", "rates": "Transition-state theory from the free reactants over each saddle, with Eckart's tunnelling. That is in series with their meeting, as hard spheres 5 Å across, and with the products' parting, by detailed balance with such a meeting (or for a single product, with its falling apart at kT/h). They're forward rates, in the limit of high pressure, with any complex in a steady state. An error of 10 kJ/mol changes one eightfold at 300 °C. The shared entropies' error can be tenfold too, and isn't in the spread."}, "known_errors": ["Against measurements on small molecules, ωB97M-V missed three of our five marks. Its reaction enthalpies are off by 7 kJ/mol on average (8%) in 27 cases with no transition metal, which passed, and by 20 (24%) in 14 with one, which missed. Its 16 rates of abstraction are off threefold on average, which passed. Its 12 other rates are off twentyfold, and their changes between like cases by 106%, which missed. The worst are its only two of transition metals: Ti(NMe2)4 with NH3 is ten million times too slow, for no known reason, and Fe(CO)4 with H2, which changes spin, 20,000 times too fast. Its 20 activation energies are off by 7 kJ/mol (42%), which missed. In that order CCSD(T), which lacks that Ti case, is off by 6%, 16%, elevenfold, eightfold and 21%. Four more cases have no calculated rate. Nearly all the rates are of silanes and germanes, and none is of Mo, W, Ru, Rh or Ir, nor of an exchange between centres, a silylation, an addition to an oxo or a transfer of O.", "In 47 random cases with a rate, most of them small, a separate search from other random starts gave one over ten times higher in 1 (2%), by 300,000 times, and over ten times lower in 2.", "DFT refines only the potential's lowest saddle for a stage, unless that fails. "], "molecules": {"Ir(C2H4)Cp": {"spin": "singlet", "charges_e": ["Ir +0.16"], "dipole_D": 1.53, "symmetry_number": 1}, "HBr": {"spin": "singlet", "reacting_bonds": ["Br–H 1.42 Å, order 0.99"], "charges_e": ["Br -0.10"], "dipole_D": 0.95, "symmetry_number": 1}, "IrH(C2H4)CpBr": {"spin": "singlet", "reacting_bonds": ["Ir–Br 2.47 Å, order 0.77", "Ir–H 1.57 Å, order 0.84"], "charges_e": ["Ir +0.18"], "dipole_D": 5.75, "symmetry_number": 1}}, "the_parted_bond_in_the_product": "Br–H 2.68 Å, order 0.02", "reaction_enthalpy_at_298_K_kJ_mol": {"ωB97M-V": -212.7, "PW6B95-D3(BJ)": -203.5, "PBE0-D3(BJ)": -212.3, "r²SCAN-D4": -217.0, "CCSD(T)": -215.5, "range": "13.5 kJ/mol, 6% of their mean size", "signs": "agree"}, "of_which_zero_point_kJ_mol": 17.1, "reaction_entropy_at_298_K_J_mol_K": -151.8, "ωB97M-V_reaction_free_energy_at_1_bar_kJ_mol": {"100 °C": -155.9, "200 °C": -140.4, "300 °C": -124.9, "400 °C": -109.4}, "paths": [{"whole_spin": "singlet", "tries": 88, "path": "The lowest found. A lower one may exist.", "stages": [{"no_barrier": "On the potential the free reactants can fall together into the product with no barrier. ωB97X-D3(BJ) single points at 25 places on that approach, from +6 to -239 kJ/mol over those molecules in their lowest spins, show none over 4 kJ/mol, though one between two of them wouldn't show, and that functional and basis tend to bind more than ωB97M-V does."}], "lowest_complexes_found": [{"what": "the reactants' complex", "enthalpy_over_the_free_reactants_at_298_K_kJ_mol": {"ωB97M-V": -62.0, "PW6B95-D3(BJ)": -56.2, "PBE0-D3(BJ)": -63.1, "r²SCAN-D4": -58.9, "range": "6.9 kJ/mol, 11% of their mean size", "signs": "agree"}, "entropy_at_298_K_J_mol_K": -141.3, "parting": ["Br–H 1.43 Å, order 0.93"], "forming": ["Ir–Br 2.48 Å, order 0.50", "Ir–H 3.19 Å, order 0.00"], "charge_on_the_first_reactants_atoms_e": -0.21}]}], "rates": {"no_saddle": "The methods enter only by the reaction's free energy, so their agreement says nothing of the rate's error.", "°C": [100, 200, 300, 400], "log10_rate_constant_cm3_per_molecule_and_s": {"hard spheres": [-9.6, -9.5, -9.5, -9.4]}, "ωB97M-V_log10_chance_per_collision": [0.0, 0.0, 0.0, 0.0], "ωB97M-V_limited_at_300_°C_by": "the reactants' meeting, so this is only a ceiling, and the need to line up can make the real rate far lower"}, "doubts": ["A single product has to lose its energy in collisions, so at a reactor's low pressure the rate can be far lower, or the product may fall apart in another way."], "run_times": ["search over shapes, conformers and spins, with the learned potential OrbMol-v2, 3 runs (2 to 19 atoms): 14 to 125 s each on 4 vCPUs (AMD EPYC).", "ωB97X-D3(BJ) relaxations and vibrations, and single points in four functionals, in PySCF, 2 runs (17 to 19 atoms): 1,036 to 2,204 s each on 8 vCPUs (AMD EPYC).", "ωB97X-D3(BJ) relaxations and vibrations, and single points in four functionals, in PySCF (2 atoms): 10 s on 4 vCPUs (AMD EPYC).", "search for a reaction's path, with the learned potential OrbMol-v2 (19 atoms): 384 s on 16 vCPUs (Intel Xeon).", "ωB97X-D3(BJ) single points along a path, in PySCF (19 atoms): 720 s on 8 vCPUs (AMD EPYC).", "ωB97X-D3(BJ) relaxation of a complex, its vibrations, and single points in four functionals, in PySCF (19 atoms): 1,944 s on 8 vCPUs (AMD EPYC).", "CCSD(T) in a triple-zeta basis, and MP2 in that and a quadruple-zeta one, in PySCF, 2 runs (17 to 19 atoms): 3,228 to 7,198 s each on 32 vCPUs (AMD EPYC, Intel Xeon).", "CCSD(T) in a triple-zeta basis, and MP2 in that and a quadruple-zeta one, in PySCF (2 atoms): 6 s on 4 vCPUs (AMD EPYC)."]}